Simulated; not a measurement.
{"formula": "CmIBr2", "space_group": "C2/m", "property": "effective masses", "method": {"name": "r²SCAN+rVV10 without spin–orbit coupling or phonons, as the bare bands' conductivity masses, averaged over each edge's carriers at 300 K", "program": "The DFT code and BoltzTraP2 26.3.1", "known_error": "We have no test on magnets or on bands as narrow as its electrons', whose masses depend strongly on the functional, and whose real carriers often hop as small polarons."}, "notes": ["The layers lie in the ab plane.", "A carrier's mass is the harmonic mean over directions.", "The distance to the next band is the least at one k-point, among the states within 0.1 eV of the edge.", "The moments are held in their order, which a real crystal may have lost at 300 K. Another order, even of nearly the same energy, can halve or double a heavy mass.", "Values are capped at 50 mₑ. A heavier mass is only rough, and the interpolation's noise can make it far too light.", "In reality an actinide's 5f bands are much changed by spin–orbit coupling and by correlation, which are left out, so the figures for any edge that is made of them are only a rough guide.", "Coordinates of k are in the reciprocal axes of the conventional cell.", "The remaining notes are on the crystal's structure and ground state.", "Nearly all the compounds of Cm from which the hull is built are copies of like elements' compounds, so a missing competing phase is likelier than usual.", "The gap of a halide in r²SCAN+rVV10 is typically 25 to 35% too narrow, by our tests.", "With spin–orbit coupling a gap in r²SCAN+rVV10 is usually too narrow, so it needn't be nearer the real one than the gap without.", "r²SCAN+rVV10 can choose the wrong magnetic order, or give one to a crystal that really has none."], "caution": "Some of these results are doubtful; see the notes after them.", "structure": {"cell": {"a": 7.24, "b": 13.173, "c": 6.9, "beta": 107.42}, "sites": [["Cm", "4g", 0, 0.168, 0], ["I", "4i", 0.2388, 0, 0.2726], ["Br", "8j", 0.2539, 0.1813, 0.7539]], "relaxed_in": "r²SCAN+rVV10", "starting_structure": "a guess, made by putting other elements into another crystal's structure, with its cell estimated from like compounds, by learned potentials and a fit to DFT's volumes"}, "values": {"electron_mass_mₑ": "over 50", "electron_masses_by_direction_mₑ": {"at 2° from a": "over 50", "along b": "over 50", "at 2° from the normal to the ab plane": "over 50"}, "electron_mass_within_layers_mₑ": "over 50", "electron_density_of_states_mass_mₑ": 27, "effective_density_of_conduction_states_at_300_K_per_cm3": 3.5e+21, "conduction_bottom_at": "zone-boundary point k = (0, 1, 0.5)", "distance_to_the_next_conduction_band_of_its_spin_eV": 0.03, "hole_mass_mₑ": 1.2, "hole_masses_by_direction_mₑ": {"at 3° from [101]": 0.53, "along b": 2.2, "along [10−1]": 4.8}, "hole_mass_within_layers_mₑ": 1.6, "hole_density_of_states_mass_mₑ": 1.6, "effective_density_of_valence_states_at_300_K_per_cm3": 4.9e+19, "valence_top_at": "Γ", "distance_to_the_next_valence_band_of_its_spin_eV": 0.13}, "ground_state": {"method": "r²SCAN+rVV10", "program": "dft", "energy_above_hull_meV_per_atom": 41, "magnetic_order": "antiferromagnetic"}, "notes_on_the_results": {"notes": ["Electrons, whose edge lies at the zone-boundary point k = (0, 1, 0.5): 86 mₑ at 2° from a, 94 along b and 330 at 2° from the normal to the ab plane, with a harmonic mean of 120. Within the layers the mass runs from 86 mₑ along a to 94 along b, with a harmonic mean of 90. Their density-of-states mass, with all bands and valleys, is 27.0 mₑ. At the edge's own wavevector, the next band of its spin lies 0.12 eV higher. Among the states within 0.1 eV of the edge, that vertical distance falls to about 0.03 eV.", "HSE06 puts the conduction bottom at zone-boundary point k = (0, 1, 0), so the electrons' masses may differ from these."]}, "run_times": {"this_property": ["r²SCAN+rVV10 single point with band energies, 6 runs (8 atoms, 120 k-points, spin-polarised): from 61 s (bands at 264 k-points) to 3.4 min (bands at 320 k-points) on 16 vCPUs, summing to 12 min.", "BoltzTraP2, band interpolation and Boltzmann transport (8 atoms, 22 bands, 585 irreducible k-points): 48 s on 4 vCPUs (AMD EPYC).", "Together these used 3.3 vCPU-hours."]}}